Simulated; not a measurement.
{"formula": "Ca2GeAs2", "space_group": "P2_1/c", "property": "band gap", "method": {"name": "HSE06, without phonons or spin–orbit coupling, but for the values that name the coupling", "program": "dft", "known_error": "In our tests on 27 semiconductors to which it gave under 1 eV, HSE06 missed the measured gap by 0.2 eV on average."}, "notes": ["HSE06's band edges were sought on its k-mesh, at points where the ground state's bands lie at or near their edges, and where its own levels pointed to a narrower gap. So a place that symmetry doesn't fix is usually taken from those bands, and is only rough.", "Coordinates of k are in the reciprocal axes of the conventional cell."], "structure": {"cell": {"a": 8.102, "b": 8.812, "c": 7.094, "beta": 105.52}, "sites": [["Ca", "4e", 0.0015, 0.1313, 0.2509], ["Ca", "4e", 0.4675, 0.1637, 0.102], ["Ge", "4e", 0.3556, 0.5487, 0.9862], ["As", "4e", 0.2246, 0.1122, 0.6765], ["As", "4e", 0.2423, 0.6171, 0.6512]], "relaxed_in": "r²SCAN", "starting_structure": "a guess, made by putting other elements into another crystal's structure, and relaxing or resizing it with learned potentials"}, "values": {"band_gap_eV": 0.88, "gap_type": "indirect", "valence_top_at": "zone-boundary point k = (0, 0.5, 0)", "conduction_bottom_at": "near k = (0.12, 0, 0.37)", "least_direct_gap_eV": 1.19, "least_direct_gap_at": "Γ", "band_gap_with_spin_orbit_eV": 0.87}, "ground_state": {"method": "r²SCAN", "program": "dft", "energy_above_hull_meV_per_atom": 56, "band_gap_eV": 0.65, "magnetic_order": "none"}, "notes_on_the_results": {"notes": ["The gap with spin–orbit coupling is HSE06's, less the 0.01 eV that the coupling takes from the gap in r²SCAN on this structure."]}, "run_times": {"this_property": ["HSE06 single point with band energies (20 atoms, 36 k-points, bands at 7 k-points): 36 s on 32 vCPUs (AMD EPYC).", "r²SCAN+SOC single point with band energies (20 atoms, 36 k-points, with a search for the band edges over many further k-points): 31 s on 16 vCPUs (AMD EPYC).", "Together these used 27 vCPU-minutes.", "Of these, the runs added for a study of the band edges with spin–orbit coupling (methods run: r²SCAN+SOC) used 8.3 vCPU-minutes.", "A calculation may also rest on runs that weren't added for it."]}}